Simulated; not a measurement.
{"series": "Diffusion of the Al vacancy along interfaces of NiAl (CsCl type)", "what_changes": "the liner or cap", "about": "These values are gathered from the members' own records, and the series may have further members that aren't given here. A pair of members is compared in the methods that have both. The methods disagree on it if two put it in opposite orders, each by more than any stated margin, and it's otherwise too close to tell if one is within that margin. Signs are counted likewise. A percentage is null where the mean size is within the margin. Agreement between methods doesn't show that they're right.", "quantities": [{"quantity": "migration barrier in the easiest direction, in eV", "methods_and_checks": [{"for": ["coincidence interface of NiAl(110) with N-terminated wurtzite AlN(000-1)", "coincidence interface of NiAl(110) with O-terminated α-quartz SiO2(0001)", "coincidence interface of NiAl(110) with Ru(0001)", "coincidence interface of NiAl(110) with Si-terminated 3C-SiC(111)", "coincidence interface of NiAl(110) with Ta-terminated WC-type TaN(0001)", "coincidence interface of NiAl(110) with bcc Ta(110)"], "about": "r²SCAN forms and saddles in the DFT code, from a learned potential's search, with the other methods as single points on those structures, scaled to their own lattices. They're at 0 K, with one defect in a small periodic cell. Each migration barrier counts from the lowest state in its own cell, so an interface that binds the mover can have a higher one than the crystal and still carry more. A migration barrier leaves out the cost of forming the defect. Antisites weren't sought beside a guest, while one of the host's own defects stands for any small group that was found with that atom less or more. Guests weren't tried inside the liner or cap. This sort missed its lab check, of activation energies along wires' interfaces. Differences between liners or caps were off by 0.39 eV, or 128% of their measured size. Real liners and caps are often amorphous, and ours are crystals."}, {"for": ["coincidence interface of NiAl(110) with two sheets of graphene"], "about": "r²SCAN+rVV10 forms and saddles in the DFT code, from a learned potential's search, with the other methods as single points on those structures, scaled to their own lattices. They're at 0 K, with one defect in a small periodic cell. Each migration barrier counts from the lowest state in its own cell, so an interface that binds the mover can have a higher one than the crystal and still carry more. A migration barrier leaves out the cost of forming the defect. Antisites weren't sought beside a guest, while one of the host's own defects stands for any small group that was found with that atom less or more. Guests weren't tried inside the liner or cap. This sort missed its lab check, of activation energies along wires' interfaces. Differences between liners or caps were off by 0.39 eV, or 128% of their measured size. Real liners and caps are often amorphous, and ours are crystals."}], "members": [{"member": "coincidence interface of NiAl(110) with N-terminated wurtzite AlN(000-1)", "note": "At the interface its lowest form is Ni on Al and an empty site of Ni, which in r²SCAN is 0.88 eV under the lowest listed one with no antisite. In the perfect crystal its lowest form is Ni on Al and an empty site of Ni, which in r²SCAN is 0.48 eV under the lowest listed one with no antisite. For the Al vacancy, at the interface: in this narrow cell it can travel through its periodic image, by a closed row of displaced atoms or by leaving a part of itself behind, which is no lone defect's route. Such forms, and the hops whose proposed paths do so, were set aside. The clean interface already has Ni on a site of the crystal's Al (2.8 Å from the plane). Sites here are named by their atoms in the clean cell. So a guest or vacancy in such an atom's place is really on the other sublattice, and its binding includes that antisite's removal, while the other element in its place restores the crystal's order.", "r²SCAN": 2.59, "PBEsol": 2.42, "RPBE": 2.35}, {"member": "coincidence interface of NiAl(110) with O-terminated α-quartz SiO2(0001)", "note": "At the interface its lowest form is Ni on Al and an empty site of Ni, which in r²SCAN is 0.96 eV under the lowest listed one with no antisite. In the perfect crystal its lowest form is Ni on Al and an empty site of Ni, which in r²SCAN is 0.48 eV under the lowest listed one with no antisite. The clean interface already has Ni on sites of the crystal's Al (1.3 to 1.6 Å from the plane). Sites here are named by their atoms in the clean cell. So a guest or vacancy in such an atom's place is really on the other sublattice, and its binding includes that antisite's removal, while the other element in its place restores the crystal's order.", "r²SCAN": 2.43, "PBEsol": 2.69, "RPBE": 2.13}, {"member": "coincidence interface of NiAl(110) with Ru(0001)", "note": "At the interface its lowest form is Ni on Al and an empty site of Ni, which in r²SCAN is 0.88 eV under the lowest listed one with no antisite. In the perfect crystal its lowest form is Ni on Al and an empty site of Ni, which in r²SCAN is 0.48 eV under the lowest listed one with no antisite. For the Al vacancy, at the interface: in this narrow cell it can travel through its periodic image, by a closed row of displaced atoms or by leaving a part of itself behind, which is no lone defect's route. Such forms, and the hops whose proposed paths do so, were set aside. ", "r²SCAN": 1.91, "PBEsol": 1.9, "RPBE": 1.67}, {"member": "coincidence interface of NiAl(110) with Si-terminated 3C-SiC(111)", "note": "At the interface its lowest form is Ni on Al and an empty site of Ni, which in r²SCAN is 0.46 eV under the lowest listed one with no antisite. In the perfect crystal its lowest form is Ni on Al and an empty site of Ni, which in r²SCAN is 0.48 eV under the lowest listed one with no antisite.", "r²SCAN": 1.79, "PBEsol": 1.65, "RPBE": 1.5}, {"member": "coincidence interface of NiAl(110) with Ta-terminated WC-type TaN(0001)", "note": "At the interface its lowest form is Ni on Al and an empty site of Ni, which in r²SCAN is 0.64 eV under the lowest listed one with no antisite. In the perfect crystal its lowest form is Ni on Al and an empty site of Ni, which in r²SCAN is 0.48 eV under the lowest listed one with no antisite. For the Al vacancy, at the interface: in this narrow cell it can travel through its periodic image, by a closed row of displaced atoms or by leaving a part of itself behind, which is no lone defect's route. Such forms, and the hops whose proposed paths do so, were set aside. ", "r²SCAN": 2.62, "PBEsol": 2.54, "RPBE": 2.22}, {"member": "coincidence interface of NiAl(110) with bcc Ta(110)", "note": "At the interface its lowest form is Ni on Al and an empty site of Ni, which in r²SCAN is 0.77 eV under the lowest listed one with no antisite. In the perfect crystal its lowest form is Ni on Al and an empty site of Ni, which in r²SCAN is 0.48 eV under the lowest listed one with no antisite.", "r²SCAN": 1.86, "PBEsol": 1.7, "RPBE": 1.57}, {"member": "coincidence interface of NiAl(110) with two sheets of graphene", "note": "At the interface its lowest form is Ni on Al and an empty site of Ni, which in r²SCAN+rVV10 is 0.33 eV under the lowest listed one with no antisite. In the perfect crystal its lowest form is Ni on Al and an empty site of Ni, which in r²SCAN+rVV10 is 0.52 eV under the lowest listed one with no antisite.", "r²SCAN+rVV10": 1.56, "rev-vdW-DF2": 1.24, "RPBE+D4": 1.15}], "agreement": {"margin": 0.05, "all methods": {"on_each_member's_sign": {"agree": 7, "disagree": 0}, "on_each_pair's_order": {"agree": 10, "disagree": 3, "too_close_to_tell": 2}}, "PBEsol against r²SCAN": {"on_each_member's_sign": {"agree": 6, "disagree": 0}, "on_each_pair's_order": {"agree": 10, "disagree": 2, "too_close_to_tell": 3}, "mean_difference": -0.05, "mean_absolute_difference_as_percent_of_the_mean_size": 6.2, "mean_absolute_difference_in_changes_between_members_as_percent_of_their_mean_size": 38.8}, "RPBE against r²SCAN": {"on_each_member's_sign": {"agree": 6, "disagree": 0}, "on_each_pair's_order": {"agree": 13, "disagree": 0, "too_close_to_tell": 2}, "mean_difference": -0.293, "mean_absolute_difference_as_percent_of_the_mean_size": 13.3, "mean_absolute_difference_in_changes_between_members_as_percent_of_their_mean_size": 14.3}}}, {"quantity": "segregation energy of the lowest state, in eV (negative where it's bound)", "methods_and_checks": [{"for": ["coincidence interface of NiAl(110) with N-terminated wurtzite AlN(000-1)", "coincidence interface of NiAl(110) with O-terminated α-quartz SiO2(0001)", "coincidence interface of NiAl(110) with Ru(0001)", "coincidence interface of NiAl(110) with Si-terminated 3C-SiC(111)", "coincidence interface of NiAl(110) with Ta-terminated WC-type TaN(0001)", "coincidence interface of NiAl(110) with bcc Ta(110)"], "about": "r²SCAN forms and saddles in the DFT code, from a learned potential's search, with the other methods as single points on those structures, scaled to their own lattices. They're at 0 K, with one defect in a small periodic cell. Each migration barrier counts from the lowest state in its own cell, so an interface that binds the mover can have a higher one than the crystal and still carry more. A migration barrier leaves out the cost of forming the defect. Antisites weren't sought beside a guest, while one of the host's own defects stands for any small group that was found with that atom less or more. Guests weren't tried inside the liner or cap. This sort missed its lab check, of activation energies along wires' interfaces. Differences between liners or caps were off by 0.39 eV, or 128% of their measured size. Real liners and caps are often amorphous, and ours are crystals. "}, {"for": ["coincidence interface of NiAl(110) with two sheets of graphene"], "about": "r²SCAN+rVV10 forms and saddles in the DFT code, from a learned potential's search, with the other methods as single points on those structures, scaled to their own lattices. They're at 0 K, with one defect in a small periodic cell. Each migration barrier counts from the lowest state in its own cell, so an interface that binds the mover can have a higher one than the crystal and still carry more. A migration barrier leaves out the cost of forming the defect. Antisites weren't sought beside a guest, while one of the host's own defects stands for any small group that was found with that atom less or more. Guests weren't tried inside the liner or cap. This sort missed its lab check, of activation energies along wires' interfaces. Differences between liners or caps were off by 0.39 eV, or 128% of their measured size. Real liners and caps are often amorphous, and ours are crystals. "}], "members": [{"member": "coincidence interface of NiAl(110) with N-terminated wurtzite AlN(000-1)", "note": "At the interface its lowest form is Ni on Al and an empty site of Ni, which in r²SCAN is 0.88 eV under the lowest listed one with no antisite. In the perfect crystal its lowest form is Ni on Al and an empty site of Ni, which in r²SCAN is 0.48 eV under the lowest listed one with no antisite. For the Al vacancy, at the interface: in this narrow cell it can travel through its periodic image, by a closed row of displaced atoms or by leaving a part of itself behind, which is no lone defect's route. Such forms, and the hops whose proposed paths do so, were set aside. The clean interface already has Ni on a site of the crystal's Al (2.8 Å from the plane). Sites here are named by their atoms in the clean cell. So a guest or vacancy in such an atom's place is really on the other sublattice, and its binding includes that antisite's removal, while the other element in its place restores the crystal's order.", "r²SCAN": -1.65, "PBEsol": -1.4, "RPBE": -1.5}, {"member": "coincidence interface of NiAl(110) with O-terminated α-quartz SiO2(0001)", "note": "At the interface its lowest form is Ni on Al and an empty site of Ni, which in r²SCAN is 0.96 eV under the lowest listed one with no antisite. In the perfect crystal its lowest form is Ni on Al and an empty site of Ni, which in r²SCAN is 0.48 eV under the lowest listed one with no antisite. The clean interface already has Ni on sites of the crystal's Al (1.3 to 1.6 Å from the plane). Sites here are named by their atoms in the clean cell. So a guest or vacancy in such an atom's place is really on the other sublattice, and its binding includes that antisite's removal, while the other element in its place restores the crystal's order.", "r²SCAN": -1.34, "PBEsol": -1.33, "RPBE": -1.22}, {"member": "coincidence interface of NiAl(110) with Ru(0001)", "note": "At the interface its lowest form is Ni on Al and an empty site of Ni, which in r²SCAN is 0.88 eV under the lowest listed one with no antisite. In the perfect crystal its lowest form is Ni on Al and an empty site of Ni, which in r²SCAN is 0.48 eV under the lowest listed one with no antisite. For the Al vacancy, at the interface: in this narrow cell it can travel through its periodic image, by a closed row of displaced atoms or by leaving a part of itself behind, which is no lone defect's route. Such forms, and the hops whose proposed paths do so, were set aside. ", "r²SCAN": -0.5, "PBEsol": -0.41, "RPBE": -0.38}, {"member": "coincidence interface of NiAl(110) with Si-terminated 3C-SiC(111)", "note": "At the interface its lowest form is Ni on Al and an empty site of Ni, which in r²SCAN is 0.46 eV under the lowest listed one with no antisite. In the perfect crystal its lowest form is Ni on Al and an empty site of Ni, which in r²SCAN is 0.48 eV under the lowest listed one with no antisite.", "r²SCAN": -0.56, "PBEsol": -0.42, "RPBE": -0.44}, {"member": "coincidence interface of NiAl(110) with Ta-terminated WC-type TaN(0001)", "note": "At the interface its lowest form is Ni on Al and an empty site of Ni, which in r²SCAN is 0.64 eV under the lowest listed one with no antisite. In the perfect crystal its lowest form is Ni on Al and an empty site of Ni, which in r²SCAN is 0.48 eV under the lowest listed one with no antisite. For the Al vacancy, at the interface: in this narrow cell it can travel through its periodic image, by a closed row of displaced atoms or by leaving a part of itself behind, which is no lone defect's route. Such forms, and the hops whose proposed paths do so, were set aside. ", "r²SCAN": -1.34, "PBEsol": -1.27, "RPBE": -1.15}, {"member": "coincidence interface of NiAl(110) with bcc Ta(110)", "note": "At the interface its lowest form is Ni on Al and an empty site of Ni, which in r²SCAN is 0.77 eV under the lowest listed one with no antisite. In the perfect crystal its lowest form is Ni on Al and an empty site of Ni, which in r²SCAN is 0.48 eV under the lowest listed one with no antisite.", "r²SCAN": -0.28, "PBEsol": -0.26, "RPBE": -0.2}, {"member": "coincidence interface of NiAl(110) with two sheets of graphene", "note": "At the interface its lowest form is Ni on Al and an empty site of Ni, which in r²SCAN+rVV10 is 0.33 eV under the lowest listed one with no antisite. In the perfect crystal its lowest form is Ni on Al and an empty site of Ni, which in r²SCAN+rVV10 is 0.52 eV under the lowest listed one with no antisite.", "r²SCAN+rVV10": 0.13, "rev-vdW-DF2": 0.16, "RPBE+D4": 0.11}], "agreement": {"margin": 0.05, "all methods": {"on_each_member's_sign": {"agree": 7, "disagree": 0}, "on_each_pair's_order": {"agree": 13, "disagree": 0, "too_close_to_tell": 2}}, "PBEsol against r²SCAN": {"on_each_member's_sign": {"agree": 6, "disagree": 0}, "on_each_pair's_order": {"agree": 13, "disagree": 0, "too_close_to_tell": 2}, "mean_difference": 0.0967, "mean_absolute_difference_as_percent_of_the_mean_size": 10.2, "mean_absolute_difference_in_changes_between_members_as_percent_of_their_mean_size": 15.6}, "RPBE against r²SCAN": {"on_each_member's_sign": {"agree": 6, "disagree": 0}, "on_each_pair's_order": {"agree": 14, "disagree": 0, "too_close_to_tell": 1}, "mean_difference": 0.13, "mean_absolute_difference_as_percent_of_the_mean_size": 13.8, "mean_absolute_difference_in_changes_between_members_as_percent_of_their_mean_size": 6.3}}}, {"quantity": "migration barrier in the easiest direction less the perfect crystal's, in eV", "methods_and_checks": [{"for": ["coincidence interface of NiAl(110) with N-terminated wurtzite AlN(000-1)", "coincidence interface of NiAl(110) with O-terminated α-quartz SiO2(0001)", "coincidence interface of NiAl(110) with Ru(0001)", "coincidence interface of NiAl(110) with Si-terminated 3C-SiC(111)", "coincidence interface of NiAl(110) with Ta-terminated WC-type TaN(0001)", "coincidence interface of NiAl(110) with bcc Ta(110)"], "about": "r²SCAN forms and saddles in the DFT code, from a learned potential's search, with the other methods as single points on those structures, scaled to their own lattices. They're at 0 K, with one defect in a small periodic cell. Each migration barrier counts from the lowest state in its own cell, so an interface that binds the mover can have a higher one than the crystal and still carry more. A migration barrier leaves out the cost of forming the defect. Antisites weren't sought beside a guest, while one of the host's own defects stands for any small group that was found with that atom less or more. Guests weren't tried inside the liner or cap. This sort missed its lab check, of activation energies along wires' interfaces. Differences between liners or caps were off by 0.39 eV, or 128% of their measured size. Real liners and caps are often amorphous, and ours are crystals."}, {"for": ["coincidence interface of NiAl(110) with two sheets of graphene"], "about": "r²SCAN+rVV10 forms and saddles in the DFT code, from a learned potential's search, with the other methods as single points on those structures, scaled to their own lattices. They're at 0 K, with one defect in a small periodic cell. Each migration barrier counts from the lowest state in its own cell, so an interface that binds the mover can have a higher one than the crystal and still carry more. A migration barrier leaves out the cost of forming the defect. Antisites weren't sought beside a guest, while one of the host's own defects stands for any small group that was found with that atom less or more. Guests weren't tried inside the liner or cap. This sort missed its lab check, of activation energies along wires' interfaces. Differences between liners or caps were off by 0.39 eV, or 128% of their measured size. Real liners and caps are often amorphous, and ours are crystals."}], "members": [{"member": "coincidence interface of NiAl(110) with N-terminated wurtzite AlN(000-1)", "note": "At the interface its lowest form is Ni on Al and an empty site of Ni, which in r²SCAN is 0.88 eV under the lowest listed one with no antisite. In the perfect crystal its lowest form is Ni on Al and an empty site of Ni, which in r²SCAN is 0.48 eV under the lowest listed one with no antisite. For the Al vacancy, at the interface: in this narrow cell it can travel through its periodic image, by a closed row of displaced atoms or by leaving a part of itself behind, which is no lone defect's route. Such forms, and the hops whose proposed paths do so, were set aside. The clean interface already has Ni on a site of the crystal's Al (2.8 Å from the plane). Sites here are named by their atoms in the clean cell. So a guest or vacancy in such an atom's place is really on the other sublattice, and its binding includes that antisite's removal, while the other element in its place restores the crystal's order.", "r²SCAN": 0.6, "PBEsol": 0.51, "RPBE": 0.71}, {"member": "coincidence interface of NiAl(110) with O-terminated α-quartz SiO2(0001)", "note": "At the interface its lowest form is Ni on Al and an empty site of Ni, which in r²SCAN is 0.96 eV under the lowest listed one with no antisite. In the perfect crystal its lowest form is Ni on Al and an empty site of Ni, which in r²SCAN is 0.48 eV under the lowest listed one with no antisite. The clean interface already has Ni on sites of the crystal's Al (1.3 to 1.6 Å from the plane). Sites here are named by their atoms in the clean cell. So a guest or vacancy in such an atom's place is really on the other sublattice, and its binding includes that antisite's removal, while the other element in its place restores the crystal's order.", "r²SCAN": 0.44, "PBEsol": 0.78, "RPBE": 0.48}, {"member": "coincidence interface of NiAl(110) with Ru(0001)", "note": "At the interface its lowest form is Ni on Al and an empty site of Ni, which in r²SCAN is 0.88 eV under the lowest listed one with no antisite. In the perfect crystal its lowest form is Ni on Al and an empty site of Ni, which in r²SCAN is 0.48 eV under the lowest listed one with no antisite. For the Al vacancy, at the interface: in this narrow cell it can travel through its periodic image, by a closed row of displaced atoms or by leaving a part of itself behind, which is no lone defect's route. Such forms, and the hops whose proposed paths do so, were set aside. ", "r²SCAN": -0.08, "PBEsol": 0.0, "RPBE": 0.02}, {"member": "coincidence interface of NiAl(110) with Si-terminated 3C-SiC(111)", "note": "At the interface its lowest form is Ni on Al and an empty site of Ni, which in r²SCAN is 0.46 eV under the lowest listed one with no antisite. In the perfect crystal its lowest form is Ni on Al and an empty site of Ni, which in r²SCAN is 0.48 eV under the lowest listed one with no antisite.", "r²SCAN": -0.2, "PBEsol": -0.26, "RPBE": -0.14}, {"member": "coincidence interface of NiAl(110) with Ta-terminated WC-type TaN(0001)", "note": "At the interface its lowest form is Ni on Al and an empty site of Ni, which in r²SCAN is 0.64 eV under the lowest listed one with no antisite. In the perfect crystal its lowest form is Ni on Al and an empty site of Ni, which in r²SCAN is 0.48 eV under the lowest listed one with no antisite. For the Al vacancy, at the interface: in this narrow cell it can travel through its periodic image, by a closed row of displaced atoms or by leaving a part of itself behind, which is no lone defect's route. Such forms, and the hops whose proposed paths do so, were set aside. ", "r²SCAN": 0.63, "PBEsol": 0.64, "RPBE": 0.57}, {"member": "coincidence interface of NiAl(110) with bcc Ta(110)", "note": "At the interface its lowest form is Ni on Al and an empty site of Ni, which in r²SCAN is 0.77 eV under the lowest listed one with no antisite. In the perfect crystal its lowest form is Ni on Al and an empty site of Ni, which in r²SCAN is 0.48 eV under the lowest listed one with no antisite.", "r²SCAN": -0.13, "PBEsol": -0.2, "RPBE": -0.07}, {"member": "coincidence interface of NiAl(110) with two sheets of graphene", "note": "At the interface its lowest form is Ni on Al and an empty site of Ni, which in r²SCAN+rVV10 is 0.33 eV under the lowest listed one with no antisite. In the perfect crystal its lowest form is Ni on Al and an empty site of Ni, which in r²SCAN+rVV10 is 0.52 eV under the lowest listed one with no antisite.", "r²SCAN+rVV10": -0.51, "rev-vdW-DF2": -0.43, "RPBE+D4": -0.86}], "agreement": {"margin": 0.05, "all methods": {"on_each_member's_sign": {"agree": 6, "disagree": 0, "too_close_to_tell": 1}, "on_each_pair's_order": {"agree": 11, "disagree": 3, "too_close_to_tell": 1}}, "PBEsol against r²SCAN": {"on_each_member's_sign": {"agree": 5, "disagree": 0, "too_close_to_tell": 1}, "on_each_pair's_order": {"agree": 11, "disagree": 2, "too_close_to_tell": 2}, "mean_difference": 0.035, "mean_absolute_difference_as_percent_of_the_mean_size": 31.2, "mean_absolute_difference_in_changes_between_members_as_percent_of_their_mean_size": 38.9}, "RPBE against r²SCAN": {"on_each_member's_sign": {"agree": 5, "disagree": 0, "too_close_to_tell": 1}, "on_each_pair's_order": {"agree": 13, "disagree": 0, "too_close_to_tell": 2}, "mean_difference": 0.0517, "mean_absolute_difference_as_percent_of_the_mean_size": 20.7, "mean_absolute_difference_in_changes_between_members_as_percent_of_their_mean_size": 15.0}}}, {"quantity": "activation energy of that mover's dilute flux in the easiest direction less the perfect crystal's, in eV (with the segregation energy counted)", "methods_and_checks": [{"for": ["coincidence interface of NiAl(110) with N-terminated wurtzite AlN(000-1)", "coincidence interface of NiAl(110) with O-terminated α-quartz SiO2(0001)", "coincidence interface of NiAl(110) with Ru(0001)", "coincidence interface of NiAl(110) with Si-terminated 3C-SiC(111)", "coincidence interface of NiAl(110) with Ta-terminated WC-type TaN(0001)", "coincidence interface of NiAl(110) with bcc Ta(110)"], "about": "r²SCAN forms and saddles in the DFT code, from a learned potential's search, with the other methods as single points on those structures, scaled to their own lattices. They're at 0 K, with one defect in a small periodic cell. Each migration barrier counts from the lowest state in its own cell, so an interface that binds the mover can have a higher one than the crystal and still carry more. A migration barrier leaves out the cost of forming the defect. Antisites weren't sought beside a guest, while one of the host's own defects stands for any small group that was found with that atom less or more. Guests weren't tried inside the liner or cap. This sort missed its lab check, of activation energies along wires' interfaces. Differences between liners or caps were off by 0.39 eV, or 128% of their measured size. Real liners and caps are often amorphous, and ours are crystals. "}, {"for": ["coincidence interface of NiAl(110) with two sheets of graphene"], "about": "r²SCAN+rVV10 forms and saddles in the DFT code, from a learned potential's search, with the other methods as single points on those structures, scaled to their own lattices. They're at 0 K, with one defect in a small periodic cell. Each migration barrier counts from the lowest state in its own cell, so an interface that binds the mover can have a higher one than the crystal and still carry more. A migration barrier leaves out the cost of forming the defect. Antisites weren't sought beside a guest, while one of the host's own defects stands for any small group that was found with that atom less or more. Guests weren't tried inside the liner or cap. This sort missed its lab check, of activation energies along wires' interfaces. Differences between liners or caps were off by 0.39 eV, or 128% of their measured size. Real liners and caps are often amorphous, and ours are crystals. "}], "members": [{"member": "coincidence interface of NiAl(110) with N-terminated wurtzite AlN(000-1)", "note": "At the interface its lowest form is Ni on Al and an empty site of Ni, which in r²SCAN is 0.88 eV under the lowest listed one with no antisite. In the perfect crystal its lowest form is Ni on Al and an empty site of Ni, which in r²SCAN is 0.48 eV under the lowest listed one with no antisite. For the Al vacancy, at the interface: in this narrow cell it can travel through its periodic image, by a closed row of displaced atoms or by leaving a part of itself behind, which is no lone defect's route. Such forms, and the hops whose proposed paths do so, were set aside. The clean interface already has Ni on a site of the crystal's Al (2.8 Å from the plane). Sites here are named by their atoms in the clean cell. So a guest or vacancy in such an atom's place is really on the other sublattice, and its binding includes that antisite's removal, while the other element in its place restores the crystal's order.", "r²SCAN": -1.04, "PBEsol": -0.89, "RPBE": -0.8}, {"member": "coincidence interface of NiAl(110) with O-terminated α-quartz SiO2(0001)", "note": "At the interface its lowest form is Ni on Al and an empty site of Ni, which in r²SCAN is 0.96 eV under the lowest listed one with no antisite. In the perfect crystal its lowest form is Ni on Al and an empty site of Ni, which in r²SCAN is 0.48 eV under the lowest listed one with no antisite. The clean interface already has Ni on sites of the crystal's Al (1.3 to 1.6 Å from the plane). Sites here are named by their atoms in the clean cell. So a guest or vacancy in such an atom's place is really on the other sublattice, and its binding includes that antisite's removal, while the other element in its place restores the crystal's order.", "r²SCAN": -0.9, "PBEsol": -0.54, "RPBE": -0.74}, {"member": "coincidence interface of NiAl(110) with Ru(0001)", "note": "At the interface its lowest form is Ni on Al and an empty site of Ni, which in r²SCAN is 0.88 eV under the lowest listed one with no antisite. In the perfect crystal its lowest form is Ni on Al and an empty site of Ni, which in r²SCAN is 0.48 eV under the lowest listed one with no antisite. For the Al vacancy, at the interface: in this narrow cell it can travel through its periodic image, by a closed row of displaced atoms or by leaving a part of itself behind, which is no lone defect's route. Such forms, and the hops whose proposed paths do so, were set aside. ", "r²SCAN": -0.58, "PBEsol": -0.41, "RPBE": -0.36}, {"member": "coincidence interface of NiAl(110) with Si-terminated 3C-SiC(111)", "note": "At the interface its lowest form is Ni on Al and an empty site of Ni, which in r²SCAN is 0.46 eV under the lowest listed one with no antisite. In the perfect crystal its lowest form is Ni on Al and an empty site of Ni, which in r²SCAN is 0.48 eV under the lowest listed one with no antisite.", "r²SCAN": -0.76, "PBEsol": -0.68, "RPBE": -0.58}, {"member": "coincidence interface of NiAl(110) with Ta-terminated WC-type TaN(0001)", "note": "At the interface its lowest form is Ni on Al and an empty site of Ni, which in r²SCAN is 0.64 eV under the lowest listed one with no antisite. In the perfect crystal its lowest form is Ni on Al and an empty site of Ni, which in r²SCAN is 0.48 eV under the lowest listed one with no antisite. For the Al vacancy, at the interface: in this narrow cell it can travel through its periodic image, by a closed row of displaced atoms or by leaving a part of itself behind, which is no lone defect's route. Such forms, and the hops whose proposed paths do so, were set aside. ", "r²SCAN": -0.71, "PBEsol": -0.64, "RPBE": -0.58}, {"member": "coincidence interface of NiAl(110) with bcc Ta(110)", "note": "At the interface its lowest form is Ni on Al and an empty site of Ni, which in r²SCAN is 0.77 eV under the lowest listed one with no antisite. In the perfect crystal its lowest form is Ni on Al and an empty site of Ni, which in r²SCAN is 0.48 eV under the lowest listed one with no antisite.", "r²SCAN": -0.41, "PBEsol": -0.47, "RPBE": -0.28}, {"member": "coincidence interface of NiAl(110) with two sheets of graphene", "note": "At the interface its lowest form is Ni on Al and an empty site of Ni, which in r²SCAN+rVV10 is 0.33 eV under the lowest listed one with no antisite. In the perfect crystal its lowest form is Ni on Al and an empty site of Ni, which in r²SCAN+rVV10 is 0.52 eV under the lowest listed one with no antisite.", "r²SCAN+rVV10": -0.37, "rev-vdW-DF2": -0.27, "RPBE+D4": -0.75}], "agreement": {"margin": 0.05, "all methods": {"on_each_member's_sign": {"agree": 7, "disagree": 0}, "on_each_pair's_order": {"agree": 11, "disagree": 3, "too_close_to_tell": 1}}, "PBEsol against r²SCAN": {"on_each_member's_sign": {"agree": 6, "disagree": 0}, "on_each_pair's_order": {"agree": 11, "disagree": 3, "too_close_to_tell": 1}, "mean_difference": 0.128, "mean_absolute_difference_as_percent_of_the_mean_size": 20.2, "mean_absolute_difference_in_changes_between_members_as_percent_of_their_mean_size": 59.4}, "RPBE against r²SCAN": {"on_each_member's_sign": {"agree": 6, "disagree": 0}, "on_each_pair's_order": {"agree": 14, "disagree": 0, "too_close_to_tell": 1}, "mean_difference": 0.177, "mean_absolute_difference_as_percent_of_the_mean_size": 24.1, "mean_absolute_difference_in_changes_between_members_as_percent_of_their_mean_size": 20.2}}}]}